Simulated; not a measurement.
{"formula": "In6PoO12", "space_group": "R-3", "property": "band gap", "method": {"name": "HSE06, without phonons or spin–orbit coupling, but for the values that name the coupling", "program": "dft", "known_error": "In our tests on 31 oxides and halides of Zn, Cd, Ga, In, Ge, Sn or Sb, HSE06's gap was nearly always narrower than the measured one, by 0.55 eV on average."}, "notes": ["The change that spin–orbit coupling makes to the gap is from HSE06 made self-consistent with it.", "Coordinates of k are in the reciprocal axes of the conventional cell.", "The remaining notes are on the crystal's structure and ground state.", "Nearly all the compounds of Po from which the hull is built are copies of like elements' compounds, so a missing competing phase is likelier than usual."], "structure": {"cell": {"a": 9.601, "c": 9.057}, "sites": [["In", "18f", 0.0317, 0.2476, 0.6418], ["Po", "3a", 0, 0, 0], ["O", "18f", 0.0205, 0.2177, 0.3941], ["O", "18f", 0.0218, 0.1905, 0.8804]], "relaxed_in": "r²SCAN", "starting_structure": "a guess, made by putting other elements into another crystal's structure, with its cell estimated from like compounds, by learned potentials and a fit to DFT's volumes"}, "values": {"band_gap_eV": 2.0, "gap_type": "direct", "valence_top_at": "Γ", "conduction_bottom_at": "Γ", "least_direct_gap_eV": 2.0, "band_gap_with_spin_orbit_eV": 2.02, "least_direct_gap_with_spin_orbit_eV": 2.02}, "ground_state": {"method": "r²SCAN", "program": "dft", "energy_above_hull_meV_per_atom": 30, "band_gap_eV": 1.11, "band_gap_with_spin_orbit_eV": 1.14, "magnetic_order": "none"}, "notes_on_the_results": {"notes": ["The valence bands are as high at a point near k = (0.33, 0, 0), to within 0.01 eV."]}, "run_times": {"this_property": ["HSE06 single point with band energies, 2 runs (19 atoms): 80 s (3×3×3 k-mesh, bands at 2 k-points) and 2.0 min (81 k-points, bands at 5 k-points) on 16 vCPUs (Intel Xeon).", "HSE06+SOC single point with band energies (19 atoms, 3×3×3 k-mesh, bands at 2 k-points): 2.6 min on 32 vCPUs (Intel Xeon).", "Together these used 2.3 vCPU-hours."]}}